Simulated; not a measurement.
{"material": "amorphous Ge₃₅Ga₁₀Si₈Te₄₇", "family": "chalcogenide glasses", "design": {"Ge": 35, "As": 0, "Sb": 0, "Si": 8, "Ga": 10, "chalcogens": {"Te": 100}}, "nominal_atomic_percent": {"Ge": 35, "Ga": 10, "Si": 8, "Te": 47.0}, "method": "One small cell of this glass, which a learned potential quenched from the melt. r²SCAN-D3 in the DFT code relaxed the atoms without spin, in a cell whose volume the potential had set, and HSE06 was run on the result. A gap lies between a cell's highest filled and lowest empty levels at Γ. The gap without tail states leaves about four orbitals per hundred atoms out of each band. The formation energy is from the elements' crystals, with no correction. The quench is many orders of magnitude faster than any real melt's, and the glass has no hydrogen or pores, so a deposited film may be denser or lighter. This composition may crystallise or unmix when it is really melted. In tests r²SCAN-D3 lowered the potential's resting cells by 20 to 75 meV/atom, so the potential's structures are approximate.", "check_against_measurements": "None of these values has been checked against measurements.", "atoms_in_the_cell": {"Ga": 8, "Ge": 28, "Si": 7, "Te": 38}, "shows_crystalline_order": false, "formation_energy_ev_per_atom": 0.024, "r2scan_gap_ev": 0.607, "r2scan_gap_without_tail_states_ev": 1.079, "hse06_gap_ev": 0.833, "hse06_gap_without_tail_states_ev": 1.389, "relaxation": {"converged": true, "steps": 26, "energy_change_ev": -2.549, "largest_force_left_ev_per_angstrom": 0.05}, "structure_from_the_learned_potential": {"cubic_cell_side_angstrom": 13.6, "positions_angstrom": {"Ga": [[5.309, 3.806, 2.699], [3.994, 8.325, 8.704], [8.039, 10.034, 1.271], [9.865, 8.591, 8.594], [5.755, 11.665, 4.068], [4.456, 9.391, 1.339], [0.534, 9.036, 8.436], [9.835, 10.917, 11.588]], "Ge": [[3.241, 12.309, 7.871], [2.324, 10.157, 2.353], [6.174, 6.0, 1.787], [0.766, 1.384, 0.303], [6.399, 2.41, 11.229], [7.67, 7.776, 11.442], [9.36, 11.833, 7.174], [2.298, 6.36, 10.879], [11.786, 5.062, 11.721], [13.215, 5.756, 2.178], [12.107, 4.698, 4.167], [12.759, 1.342, 2.245], [0.276, 10.96, 0.927], [9.611, 7.959, 6.163], [6.71, 2.422, 4.329], [9.453, 4.467, 11.074], [1.812, 2.47, 7.493], [2.069, 3.919, 11.406], [12.058, 7.524, 11.564], [9.317, 12.065, 2.052], [9.729, 3.786, 3.891], [9.61, 6.195, 0.79], [3.284, 2.636, 9.6], [11.741, 0.962, 8.681], [2.809, 10.328, 5.91], [6.636, 13.249, 13.318], [5.183, 5.272, 6.69], [11.633, 4.812, 0.55]], "Si": [[6.123, 0.61, 7.512], [1.955, 5.071, 1.722], [13.367, 3.497, 10.856], [12.021, 8.896, 9.591], [13.479, 8.313, 4.707], [8.124, 1.937, 7.555], [2.253, 3.313, 0.133]], "Te": [[0.029, 10.449, 6.156], [12.387, 12.389, 2.721], [12.752, 1.24, 11.781], [6.567, 11.831, 6.653], [8.628, 6.27, 9.326], [12.186, 6.593, 6.116], [6.349, 9.161, 3.261], [7.574, 5.107, 13.086], [9.391, 13.037, 13.08], [13.387, 2.454, 4.573], [0.843, 7.89, 12.502], [3.002, 4.264, 3.859], [9.992, 10.304, 5.03], [4.911, 0.333, 9.791], [3.115, 12.152, 3.917], [2.062, 12.735, 13.594], [6.046, 10.517, 13.099], [9.991, 8.692, 13.288], [12.186, 11.249, 10.55], [3.712, 6.755, 0.686], [2.358, 8.046, 4.217], [6.99, 13.478, 2.559], [4.589, 1.676, 5.842], [1.874, 6.709, 8.181], [2.531, 10.426, 9.649], [4.556, 2.387, 0.564], [7.82, 4.186, 6.346], [10.027, 0.817, 6.256], [5.346, 4.237, 9.347], [8.083, 10.201, 9.771], [12.363, 8.302, 2.459], [0.884, 0.009, 7.767], [8.778, 6.243, 3.273], [5.833, 7.898, 6.953], [12.861, 3.493, 8.341], [8.936, 2.007, 9.982], [10.478, 2.559, 1.404], [4.731, 7.517, 11.061]]}}, "structure_relaxed_by_dft": {"cubic_cell_side_angstrom": 13.6, "positions_angstrom": {"Ga": [[5.358, 4.536, 3.288], [4.202, 8.347, 8.775], [7.834, 10.644, 1.435], [9.654, 9.186, 8.563], [5.574, 11.768, 4.113], [4.364, 9.619, 1.461], [0.436, 9.042, 8.56], [9.559, 11.044, 11.906]], "Ge": [[3.232, 12.2, 7.834], [2.205, 10.261, 2.394], [5.861, 5.589, 1.069], [1.127, 1.465, 0.266], [6.305, 2.581, 11.254], [7.814, 7.505, 12.909], [9.299, 11.087, 6.778], [2.38, 6.469, 10.849], [11.926, 5.076, 11.452], [13.222, 5.727, 1.991], [12.317, 4.484, 3.96], [13.098, 1.228, 2.111], [0.544, 11.013, 0.524], [8.768, 7.81, 6.604], [7.038, 2.813, 4.299], [9.583, 4.382, 10.951], [1.79, 2.548, 7.231], [2.144, 3.997, 11.241], [11.722, 7.548, 11.528], [8.943, 12.803, 2.122], [10.051, 3.4, 3.758], [9.31, 5.866, 0.559], [3.275, 2.634, 9.39], [12.055, 0.566, 8.8], [2.527, 10.451, 5.924], [5.919, 13.343, 13.422], [5.534, 4.845, 6.591], [11.627, 4.95, 0.296]], "Si": [[6.259, 0.652, 7.44], [1.964, 5.254, 1.663], [13.459, 3.4, 10.816], [11.852, 9.025, 9.628], [0.046, 8.061, 4.676], [8.381, 1.808, 7.512], [2.352, 3.565, 0.009]], "Te": [[13.407, 10.192, 6.072], [12.4, 12.333, 2.116], [13.031, 1.134, 11.829], [6.458, 11.741, 6.706], [8.496, 6.684, 10.351], [12.591, 6.182, 5.962], [6.286, 9.348, 3.262], [8.234, 3.613, 13.105], [8.78, 13.348, 13.043], [13.552, 2.156, 4.474], [0.647, 7.731, 12.335], [2.775, 4.404, 3.888], [9.566, 9.56, 4.715], [4.938, 0.35, 9.682], [2.931, 12.268, 3.994], [2.524, 12.895, 0.117], [5.819, 10.633, 13.107], [9.739, 9.22, 0.252], [12.031, 11.226, 10.941], [3.609, 6.974, 0.648], [2.591, 8.171, 4.321], [6.377, 0.148, 2.556], [4.865, 1.944, 5.819], [1.975, 6.802, 8.197], [2.524, 10.417, 9.661], [4.796, 3.078, 0.395], [8.223, 4.232, 6.522], [10.219, 0.408, 6.482], [5.3, 4.333, 9.304], [7.857, 10.274, 10.119], [12.63, 8.226, 2.387], [0.886, 13.568, 7.454], [8.845, 5.767, 3.096], [5.907, 7.93, 6.772], [12.881, 3.236, 8.339], [8.98, 1.954, 9.981], [10.95, 2.531, 1.268], [4.762, 7.525, 11.178]]}}, "run_times": ["a learned potential's quench at 0.5 K/ps in LAMMPS, 4 melts to a run, 4 runs (400 atoms): 7,460 to 10,237 s each on 4 vCPUs (AMD EPYC).", "a learned potential's quench of 6 small cells in LAMMPS (79 atoms): 319 s on 4 vCPUs (AMD EPYC).", "r²SCAN-D3 relaxation, 6 runs (79 to 81 atoms): 158 to 381 s each on 16 vCPUs (AMD EPYC).", "r²SCAN-D3 single point, 6 runs (79 to 81 atoms): 10 to 16 s each on 16 vCPUs (AMD EPYC, Intel Xeon).", "HSE06 single point, 6 runs (79 to 81 atoms): 21 to 51 s each on 16 vCPUs (AMD EPYC)."]}